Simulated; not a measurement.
{"series": "Paramagnetic pairs with an interstitial H in polar orthorhombic HfO₂, at the charge -3", "what_changes": "its partner (a small v is a vacancy)", "about": "These values are gathered from the members' own records, and the series may have further members that aren't given here. A pair of members is compared in the methods that have both. The methods disagree on it if two put it in opposite orders, each by more than any stated margin, and it's otherwise too close to tell if one is within that margin. Signs are counted likewise. A percentage is null where the mean size is within the margin. Agreement between methods doesn't show that they're right.", "quantities": [{"quantity": "the principal hyperfine coupling of ¹⁷⁷Hf, for the shell and along the axis where it's largest in HSE06, in MHz", "methods_and_checks": ["These are calculated by DFT in VASP, in HSE06, a dielectric-dependent PBE0, r²SCAN and PBEsol, all at HSE06's static structure, with no spin–orbit coupling. Even in the hybrids, a small isotropic part can be off by tens of per cent or more for that reason, as each record's tests on radicals show. Each cell has one k-point. For the same spin density a coupling goes as 1/S. Against measured couplings, HSE06's median error in size was 7% for nuclei other than transition-metal guests' own, which passed our check, and 39% for those, which missed it: d³ and d⁵ ions were too small, and the d⁷ and d⁸ ions of Co, Ni and Cu too large."], "members": [{"member": "Ta_Hf, S = 1/2", "note": "its own record has a further note; the PAW file's error in its metal's a is large", "HSE06": 18.8, "DD-PBE0": 19.1, "r²SCAN": 18.5, "PBEsol": 21.5}, {"member": "Ti_Hf, S = 1", "note": "its own record has a further note; the PAW file's error in its metal's a is large", "HSE06": 4.78, "DD-PBE0": 5.04, "r²SCAN": 4.96, "PBEsol": 7.26}], "agreement": {"margin": 1.0, "all methods": {"on_each_member's_sign": {"agree": 2, "disagree": 0}, "on_each_pair's_order": {"agree": 1, "disagree": 0}}, "DD-PBE0 against HSE06": {"on_each_member's_sign": {"agree": 2, "disagree": 0}, "on_each_pair's_order": {"agree": 1, "disagree": 0}, "mean_difference": 0.28, "mean_absolute_difference_as_percent_of_the_mean_size": 2.4, "mean_absolute_difference_in_changes_between_members_as_percent_of_their_mean_size": 0.3}, "r²SCAN against HSE06": {"on_each_member's_sign": {"agree": 2, "disagree": 0}, "on_each_pair's_order": {"agree": 1, "disagree": 0}, "mean_difference": -0.06, "mean_absolute_difference_as_percent_of_the_mean_size": 2.0, "mean_absolute_difference_in_changes_between_members_as_percent_of_their_mean_size": 3.4}, "PBEsol against HSE06": {"on_each_member's_sign": {"agree": 2, "disagree": 0}, "on_each_pair's_order": {"agree": 1, "disagree": 0}, "mean_difference": 2.59, "mean_absolute_difference_as_percent_of_the_mean_size": 22.0, "mean_absolute_difference_in_changes_between_members_as_percent_of_their_mean_size": 1.6}}}, {"quantity": "the principal hyperfine coupling of ¹⁷O, for the shell and along the axis where it's largest in HSE06, in MHz", "methods_and_checks": ["These are calculated by DFT in VASP, in HSE06, a dielectric-dependent PBE0, r²SCAN and PBEsol, all at HSE06's static structure, with no spin–orbit coupling. Even in the hybrids, a small isotropic part can be off by tens of per cent or more for that reason, as each record's tests on radicals show. Each cell has one k-point. For the same spin density a coupling goes as 1/S. Against measured couplings, HSE06's median error in size was 7% for nuclei other than transition-metal guests' own, which passed our check, and 39% for those, which missed it: d³ and d⁵ ions were too small, and the d⁷ and d⁸ ions of Co, Ni and Cu too large."], "members": [{"member": "Ta_Hf, S = 1/2", "note": "its own record has a further note; the PAW file's error in its metal's a is large", "HSE06": -16.0, "DD-PBE0": -16.0, "r²SCAN": -20.0, "PBEsol": -15.2}, {"member": "Ti_Hf, S = 1", "note": "its own record has a further note; the PAW file's error in its metal's a is large", "HSE06": 3.39, "DD-PBE0": 3.32, "r²SCAN": 1.7, "PBEsol": 3.98}], "agreement": {"margin": 1.0, "all methods": {"on_each_member's_sign": {"agree": 2, "disagree": 0}, "on_each_pair's_order": {"agree": 1, "disagree": 0}}, "DD-PBE0 against HSE06": {"on_each_member's_sign": {"agree": 2, "disagree": 0}, "on_each_pair's_order": {"agree": 1, "disagree": 0}, "mean_difference": -0.035, "mean_absolute_difference_as_percent_of_the_mean_size": 0.4, "mean_absolute_difference_in_changes_between_members_as_percent_of_their_mean_size": 0.4}, "r²SCAN against HSE06": {"on_each_member's_sign": {"agree": 2, "disagree": 0}, "on_each_pair's_order": {"agree": 1, "disagree": 0}, "mean_difference": -2.85, "mean_absolute_difference_as_percent_of_the_mean_size": 29.3, "mean_absolute_difference_in_changes_between_members_as_percent_of_their_mean_size": 11.9}, "PBEsol against HSE06": {"on_each_member's_sign": {"agree": 2, "disagree": 0}, "on_each_pair's_order": {"agree": 1, "disagree": 0}, "mean_difference": 0.695, "mean_absolute_difference_as_percent_of_the_mean_size": 7.2, "mean_absolute_difference_in_changes_between_members_as_percent_of_their_mean_size": 1.1}}}]}